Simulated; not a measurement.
{"formula": "Ba3LaInO6", "space_group": "R-3c", "property": "surface energy and band edges", "of": {"face": "(1 0 -1 1)", "terminations": ["O, with BaLa at 0.28 Å beneath it as cut", "Ba, with O at 0.17 Å beneath it as cut"]}, "method": {"name": "r²SCAN on a slab", "program": "dft"}, "notes": ["The cut breaks 18.7 Ba–O (2.69 to 2.97 Å), 3.7 La–O (2.44 Å) and 1.9 In–O (2.22 Å) bonds per nm², for the two new faces together.", "The slab's two sides differ, so its energy and stress are their means, and any pair of numbers is in the order of the terminations.", "The slab is bare and stoichiometric. A learned potential (PET-OMat) chose its cut.", "The remaining notes are on the crystal's structure and ground state.", "The gap in r²SCAN is typically 20 to 30% too narrow, by our tests."], "caution": "Some of these results are doubtful; see the notes after them.", "structure": {"cell": {"a": 10.523, "c": 12.231}, "sites": [["Ba", "18e", 0.3638, 0, 0.25], ["La", "6a", 0, 0, 0.25], ["In", "6b", 0, 0, 0], ["O", "36f", 0.0207, 0.1761, 0.3883]], "relaxed_in": "r²SCAN", "starting_structure": "a guess, made by putting other elements into another crystal's structure, and relaxing or resizing it with learned potentials", "slab": {"atoms": 66, "thickness_A": 21.9, "surface_cell": {"a": 7.32, "b": 7.32, "gamma": 92.0}}}, "values": {"mean_surface_energy_J_per_m2": null, "ionisation_energy_eV": null, "electron_affinity_eV": null}, "ground_state": {"method": "r²SCAN", "program": "dft", "energy_above_hull_meV_per_atom": 0, "magnetic_order": "none"}, "notes_on_the_results": {"notes": ["As cut, the slab has an electric field inside, from a polar cut or from charge that passes between its sides, and it wasn't relaxed. Another termination of this face needn't have one. Such a field tilts a slab's levels, and makes its energy depend on its thickness. So its figures are unreliable, and none is given as a value."], "on_the_method": {"known_error": "None applies, since it gives no value."}}, "run_times": {"this_property": ["The learned potential PET-OMat, first guess at the structure, which DFT may not use (22 atoms): 9 s on 4 vCPUs (AMD EPYC).", "The learned potential PET-OMat, screening and relaxations of candidate slabs, 4 runs (at most 128 atoms): from 51 s (1 face) to 4.9 min (12 faces) on 16 vCPUs, summing to 8.8 min.", "r²SCAN relaxation in a fixed cell, 6 runs (cell with vacuum): from 20 s (44 atoms, 6 k-points, 4 steps) to 2.8 min (132 atoms, 4 k-points, 7 steps) on 16 vCPUs, summing to 8.9 min.", "r²SCAN single point, 19 runs: from 18 s (44 atoms, 16 k-points) to 14 min (110 atoms, 36 k-points, cell with vacuum) on 16 vCPUs, summing to 57 min.", "r²SCAN single point, 5 runs: from 15 s (22 atoms, 24 k-points) to 40 s (44 atoms, 4 k-points, cell with vacuum) on 4 vCPUs (Intel Xeon), summing to 2.0 min.", "r²SCAN single point with band energies, 3 runs (cell with vacuum): from 56 s (66 atoms, 6 k-points, bands at 17 k-points) to 5.3 min (132 atoms, 4 k-points, bands at 12 k-points) on 16 vCPUs (Intel Xeon), summing to 10 min.", "r²SCAN single point with band energies (22 atoms, 3×3×3 k-mesh, bands at 1 k-point): 15 s on 4 vCPUs (Intel Xeon).", "HSE06 single point with band energies (22 atoms, 3×3×3 k-mesh, bands at 1 k-point): 40 s on 16 vCPUs (Intel Xeon).", "HSE06 single point, 3 runs (cell with vacuum): from 72 s (44 atoms, 4 k-points) to 5.3 min (88 atoms, 4 k-points) on 16 vCPUs (Intel Xeon), summing to 9.8 min.", "Together these used 26 vCPU-hours.", "These runs were for 7 cuts of its faces together."]}}